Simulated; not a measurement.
{"material": "P-4m2 InGaAs₂(100) [zincblende (110)] on C2/m As₂Te₃(201)", "family": "junctions of semiconductors and insulators", "design": {"substrate": "As2Te3", "film": "InGaAs2", "fit": 1}, "method": "One abrupt interface between two stoichiometric slabs in vacuum, at 0 K, with the film strained to the substrate. Indices are on the axes of each space group's standard setting. Each crystal was relaxed beforehand in r²SCAN+rVV10 in VASP. The learned potential PET-MAD ranked its faces and endings, and with D3 chose the arrangement, and but for magnetic metals and some other magnets set the film's thinning and inner displacements and each slab's far face, which DFT holds as they are. r²SCAN+rVV10 in our DFT code (PAW, 480 eV, dipole correction) relaxed up to 6 Å on each side of the interface, and the same atoms of each slab alone, for up to three pairs of endings. The values are those of the pair with the highest work of separation less the cost of its two cuts, which is the potential's less what the bare slabs gain in DFT. Band edges are those of the unstrained bulk crystals in HSE06, plus any spin–orbit shift from r²SCAN in VASP, lined up by the atoms' potentials in each slab's middle, and followed to the interface along any field there.", "check_against_measurements": {"summary": "The valence offsets were compared with published measurements on 103 pairs, whatever face was measured, and the conduction offsets on 40, many of them derived from measured gaps. They were 0.91 and 0.93 eV off (root mean square). Half of the valence offsets were within 0.38 eV, but 19 missed by over 1 eV, and the worst by 3.9 eV. Sorted afterwards, those with a face that is said to be made neutral by a partly filled plane, or with a warning of a field, did no better than predicting no change, and those with a gap of over 6 eV were about 1.2 eV off. The work and the dipole are unchecked. About a fifth of the library was added after this comparison: most of its magnets, ordered alloys and semimetals, every crystal of over 24 atoms, and those with Pr, Nd or a noble gas.", "properties": {"valence offset": {"bar": "missed, with a mean error in a change of 0.92 eV, against a bar of 0.35 and 1.76 for predicting no change", "least_change_taken_as_resolved": "0.95 eV"}, "conduction offset": {"bar": "missed, with a mean error in a change of 0.70 eV, against a bar of 0.35 and 1.42 for predicting no change", "least_change_taken_as_resolved": "0.95 eV"}}}, "known_limit": "Our DFT code often warns that a k-mesh, which is shifted off Γ, lacks the crystal's symmetry. For 107 bulk crystals with that warning, the HSE06 gaps were within 0.1 eV of VASP's. Its effect on the slabs is untested.", "warnings": ["Spin–orbit coupling may close or invert As₂Te₃'s gap, which these edges don't allow for, so they may be out by a few tenths of an eV.", "Under this face, InGaAs₂'s ordered cell has planes with unlike shares of In and Ga, where a random alloy's are alike. So its bare levels and the values belong to this ordering and ending, and needn't be the alloy's.", "InGaAs₂ is a small ordered cell, which stands for a crystal whose mixed atoms are usually disordered. Its gap and band edges may differ from a random one's by a few tenths of an eV.", "Nothing tests how far the two crystals would react in time, or whether this interface could be grown. Other faces, endings or oxygen contents can give very different values."], "substrate": {"formula": "As2Te3", "space_group": "C2/m", "lattice_lengths_A": [14.653, 4.022, 10.022], "face": "(201)", "cells_in_the_ending": 1, "outer_planes_before_relaxing": "Te, Te at 0.6 Å, AsTe at 1.3 Å, As at 1.9 Å", "on_the_relaxed_bare_face": "each element's outermost atom lies at a depth of 0.0 Å for Te and 1.4 Å for As", "hse06_gap_eV": 0.67, "r2scan_rvv10_gap_without_spin_orbit_coupling_eV": 0.57, "spin_orbit_coupling_included": true, "bare_ionisation_energy_eV": 4.98, "bare_electron_affinity_eV": 4.31}, "film": {"formula": "InGaAs2", "space_group": "P-4m2", "lattice_lengths_A": [4.129, 4.129, 5.929], "face": "(100)", "cells_in_the_ending": 1, "outer_planes_before_relaxing": "InAs, GaAs at 2.1 Å", "on_the_relaxed_bare_face": "each element's outermost atom lies at a depth of 0.0 Å for As, 0.6 Å for In and 2.1 Å for Ga", "note": "The lattice lengths are the unstrained crystal's, and the bare levels the strained film's.", "hse06_gap_eV": 0.56, "r2scan_rvv10_gap_without_spin_orbit_coupling_eV": 0.33, "spin_orbit_coupling_included": true, "bare_ionisation_energy_eV": 5.01, "bare_electron_affinity_eV": 4.45}, "fit": "6 cells of InGaAs₂(100) on 3 of As₂Te₃(201), with [001] along [010], in 155.4 Å² and 264 atoms; the film is strained by +4.0% and +1.7% in the plane and −1.4% along its normal", "values": {"valence_offset_eV": 0.33, "conduction_offset_eV": 0.22, "work_of_separation_J_per_m2": 0.31, "shortest_distance_across_A": 3.0, "interface_dipole_eV": 0.36, "alignment": "staggered (type II), with the lower conduction edge in As₂Te₃ and the higher valence edge in InGaAs₂"}, "standard_errors": {"valence_offset_eV": 0.09, "conduction_offset_eV": 0.09, "interface_dipole_eV": 0.02, "shortest_distance_across_A": 0.11}, "definitions": {"valence_offset_eV": "The film's valence edge less the substrate's.", "conduction_offset_eV": "The film's conduction edge less the substrate's.", "work_of_separation_J_per_m2": "The energy to part the interface into two relaxed slabs, with the film still strained.", "shortest_distance_across_A": "The shortest distance between an atom of the substrate and one of the film.", "interface_dipole_eV": "How far joining raises the film's levels against the substrate's, from where a common vacuum level puts them.", "standard_errors": "Rough allowances for tied endings, a field in a slab, charge in r²SCAN's bands or a semimetal's gap on the k-mesh. They aren't statistical, and leave out the method's own error."}, "search": ["the learned potential PET-MAD, with D3's dispersion, relaxed 32 placings of 2 pairs of endings, and has a work of separation of 0.31 J/m² for this one", "As₂Te₃ ends, before relaxing and in one cell of its face, in Te, Te at 0.6 Å, AsTe at 1.3 Å, As at 1.9 Å", "InGaAs₂ ends, before relaxing and in one cell of its face, in InAs, GaAs at 2.1 Å", "InGaAs₂'s indices are on its ordered cell's axes, and its (100) is the (110) face of its parent zincblende"], "other_endings": ["in the same DFT with InGaAs₂ ending in GaAs, InAs at 2.1 Å, which ranks 0.01 J/m² behind: valence offset +0.15 eV, conduction offset +0.04 eV, dipole +0.40 eV and work of separation 0.30 J/m², with a bare ionisation energy of 5.24 eV for InGaAs₂ and Ga–Te nearest across (its joined cell's furthest atom, of Ga, moved 0.66 Å)", "another pair of endings ties with the first, in this ranking or in the potential's alone, so its values could have come first"], "bonding": "shortest distance across 3.00 Å (In–Te, the film's atom first); contacts within 1.17 times their covalent radii and 0.7 Å of both atoms' shortest: In–Te 1.3 per nm² at 3.00–3.04 Å", "structure": {"cell_A": [[-12.065, 0.0, 0.0], [-6.032, -12.884, 0.0], [0.0, 0.0, 60.48]], "symbols": "Te Te As Te As As Te As Te Te Te Te As Te As As Te As Te Te Te Te As Te As As Te As Te Te Te Te As Te As As Te As Te Te Te Te As Te As As Te As Te Te Te Te As Te As As Te As Te Te Te Te As Te As As Te As Te Te Te Te As Te As As Te As Te Te Te Te As Te As As Te As Te Te Te Te As Te As As Te As Te Te Te Te As Te As As Te As Te Te Te Te As Te As As Te As Te Te Ga As In As Ga As In As Ga As In As Ga As In As Ga As In As Ga As In As Ga As In As Ga As In As Ga As In As Ga As In As Ga As In As Ga As In As Ga As In As Ga As In As Ga As In As Ga As In As Ga As In As Ga As In As Ga As In As Ga As In As Ga As In As Ga As In As Ga As In As Ga As In As Ga As In As Ga As In As Ga As In As Ga As In As Ga As In As Ga As In As Ga As In As Ga As In As Ga As In As Ga As In As Ga As In As Ga As In As", "substrate_atoms": 120, "positions_from_the_learned_potential_A": [[-14.07, -12.17, 7.04], [-12.06, -8.79, 7.6], [-12.05, -1.55, 8.34], [-14.08, -5.15, 8.3], [-12.07, -11.18, 8.88], [-14.08, -8.05, 9.48], [-2.0, -1.14, 10.08], [-12.06, -4.76, 10.08], [-14.07, -10.43, 10.77], [-12.06, -7.06, 11.37], [-2.01, -3.83, 12.69], [-12.06, -0.46, 13.33], [-14.08, -6.16, 13.92], [-12.06, -9.83, 14.07], [-12.06, -2.9, 14.61], [-12.06, -12.61, 15.18], [-12.06, -5.69, 15.72], [-14.08, -9.36, 15.86], [-2.01, -2.17, 16.46], [-14.08, -11.69, 17.1], [-12.06, -8.46, 18.37], [-14.08, -5.09, 19.01], [-12.06, -10.79, 19.6], [-12.06, -1.57, 19.75], [-14.08, -7.53, 20.29], [-12.06, -4.36, 20.86], [-14.08, -10.32, 21.4], [-2.01, -1.1, 21.54], [-12.06, -6.8, 22.14], [-2.01, -3.43, 22.78], [-12.09, -0.2, 24.16], [-12.04, -9.72, 24.73], [-12.08, -2.55, 25.39], [-14.01, -6.11, 25.39], [-12.1, -12.16, 26.03], [-14.09, -9.05, 26.46], [-2.0, -2.17, 27.2], [-12.04, -5.66, 27.19], [-14.04, -11.4, 27.86], [-12.08, -7.91, 28.54], [-10.05, -12.17, 7.04], [-8.04, -8.79, 7.6], [-8.03, -1.55, 8.34], [-10.06, -5.15, 8.3], [-8.04, -11.18, 8.88], [-10.06, -8.05, 9.48], [-10.04, -1.14, 10.08], [-8.04, -4.76, 10.08], [-10.05, -10.43, 10.77], [-8.04, -7.06, 11.37], [-10.05, -3.83, 12.69], [-8.04, -0.46, 13.33], [-10.05, -6.16, 13.92], [-8.04, -9.83, 14.07], [-8.04, -2.9, 14.61], [-8.04, -12.61, 15.18], [-8.04, -5.69, 15.72], [-10.05, -9.36, 15.86], [-10.05, -2.17, 16.46], [-10.05, -11.69, 17.1], [-8.04, -8.46, 18.37], [-10.05, -5.09, 19.01], [-8.04, -10.79, 19.6], [-8.04, -1.57, 19.75], [-10.05, -7.53, 20.29], [-8.04, -4.36, 20.86], [-10.05, -10.32, 21.4], [-10.05, -1.1, 21.54], [-8.04, -6.8, 22.14], [-10.05, -3.43, 22.78], [-8.09, -0.26, 24.12], [-8.16, -9.78, 24.69], [-8.05, -2.53, 25.42], [-10.08, -6.13, 25.39], [-8.07, -12.17, 26.0], [-10.05, -8.93, 26.67], [-10.11, -2.13, 27.2], [-7.97, -5.59, 26.96], [-10.15, -11.41, 27.86], [-7.94, -7.84, 28.37], [-6.03, -12.17, 7.04], [-16.08, -8.79, 7.6], [-4.01, -1.55, 8.34], [-6.04, -5.15, 8.3], [-16.09, -11.18, 8.88], [-6.04, -8.05, 9.48], [-6.02, -1.14, 10.08], [-4.02, -4.76, 10.08], [-6.03, -10.43, 10.77], [-4.02, -7.06, 11.37], [-6.03, -3.83, 12.69], [-4.02, -0.46, 13.33], [-6.03, -6.16, 13.92], [-16.09, -9.83, 14.07], [-4.02, -2.9, 14.61], [-16.09, -12.61, 15.18], [-4.02, -5.69, 15.72], [-6.03, -9.36, 15.86], [-6.03, -2.17, 16.46], [-6.03, -11.69, 17.1], [-4.02, -8.46, 18.37], [-6.03, -5.09, 19.01], [-16.09, -10.79, 19.6], [-4.02, -1.57, 19.75], [-6.03, -7.53, 20.29], [-4.02, -4.36, 20.86], [-6.03, -10.32, 21.4], [-6.03, -1.1, 21.54], [-4.02, -6.8, 22.14], [-6.03, -3.43, 22.78], [-3.99, -0.26, 24.14], [-16.03, -9.77, 24.69], [-4.02, -2.56, 25.42], [-6.05, -6.15, 25.18], [-16.11, -12.15, 26.07], [-6.13, -8.96, 26.57], [-6.02, -2.09, 27.21], [-4.09, -5.61, 26.95], [-6.02, -11.33, 27.94], [-4.14, -7.89, 28.21], [-7.19, -9.59, 52.7], [-6.11, -7.44, 53.44], [-4.58, -7.44, 51.26], [-9.03, -9.59, 51.1], [-7.57, -9.59, 49.08], [-6.2, -7.44, 49.13], [-4.56, -7.45, 47.07], [-9.01, -9.6, 47.07], [-7.58, -9.58, 45.03], [-6.22, -7.43, 45.03], [-4.56, -7.45, 42.99], [-9.01, -9.6, 43.0], [-7.58, -9.58, 40.96], [-6.22, -7.43, 40.96], [-4.56, -7.45, 38.92], [-9.01, -9.6, 38.92], [-7.58, -9.58, 36.89], [-6.22, -7.43, 36.89], [-4.57, -7.41, 34.84], [-9.0, -9.57, 34.87], [-7.59, -9.55, 32.83], [-6.24, -7.41, 32.76], [-4.17, -7.39, 31.15], [-8.91, -9.57, 30.79], [-13.22, -9.59, 52.7], [-12.14, -7.44, 53.44], [-10.61, -7.44, 51.26], [-15.07, -9.59, 51.1], [-13.6, -9.59, 49.08], [-12.23, -7.44, 49.13], [-10.59, -7.45, 47.07], [-15.04, -9.6, 47.07], [-13.62, -9.58, 45.03], [-12.26, -7.43, 45.03], [-10.59, -7.45, 42.99], [-15.04, -9.6, 43.0], [-13.62, -9.58, 40.96], [-12.26, -7.43, 40.96], [-10.59, -7.45, 38.92], [-15.04, -9.6, 38.92], [-13.62, -9.58, 36.89], [-12.26, -7.43, 36.89], [-10.58, -7.41, 34.86], [-15.05, -9.58, 34.89], [-13.61, -9.59, 32.88], [-12.29, -7.42, 32.85], [-10.42, -7.4, 31.02], [-14.83, -9.59, 30.79], [-7.19, -1.0, 52.7], [-12.14, -11.73, 53.44], [-10.61, -11.73, 51.26], [-9.03, -1.0, 51.1], [-7.57, -1.0, 49.08], [-12.23, -11.74, 49.13], [-10.59, -11.74, 47.07], [-9.01, -1.01, 47.07], [-7.58, -0.99, 45.03], [-12.26, -11.72, 45.03], [-10.59, -11.74, 42.99], [-9.01, -1.01, 43.0], [-7.58, -0.99, 40.96], [-12.26, -11.72, 40.96], [-10.59, -11.74, 38.92], [-9.01, -1.01, 38.92], [-7.58, -0.99, 36.89], [-12.26, -11.72, 36.89], [-10.58, -11.73, 34.85], [-8.99, -0.99, 34.84], [-7.62, -0.98, 32.74], [-12.27, -11.75, 32.79], [-10.26, -11.77, 31.13], [-8.87, -0.97, 30.59], [-1.16, -1.0, 52.7], [-6.11, -11.73, 53.44], [-16.64, -11.73, 51.26], [-3.0, -1.0, 51.1], [-1.54, -1.0, 49.08], [-6.2, -11.74, 49.13], [-16.62, -11.74, 47.07], [-2.98, -1.01, 47.07], [-1.55, -0.99, 45.03], [-6.22, -11.72, 45.03], [-16.62, -11.74, 42.99], [-2.98, -1.01, 43.0], [-1.55, -0.99, 40.96], [-6.22, -11.72, 40.96], [-16.62, -11.74, 38.92], [-2.98, -1.01, 38.92], [-1.55, -0.99, 36.89], [-6.22, -11.72, 36.89], [-16.62, -11.74, 34.85], [-2.97, -1.0, 34.85], [-1.58, -0.98, 32.78], [-6.26, -11.72, 32.8], [-16.31, -11.7, 31.15], [-2.78, -0.99, 30.61], [-7.19, -5.29, 52.7], [-6.11, -3.14, 53.44], [-4.58, -3.14, 51.26], [-9.03, -5.29, 51.1], [-7.57, -5.29, 49.08], [-6.2, -3.15, 49.13], [-4.56, -3.16, 47.07], [-9.01, -5.3, 47.07], [-7.58, -5.28, 45.03], [-6.22, -3.14, 45.03], [-4.56, -3.16, 42.99], [-9.01, -5.3, 43.0], [-7.58, -5.28, 40.96], [-6.22, -3.14, 40.96], [-4.56, -3.16, 38.92], [-9.01, -5.3, 38.92], [-7.58, -5.28, 36.89], [-6.22, -3.14, 36.89], [-4.58, -3.14, 34.84], [-8.98, -5.28, 34.84], [-7.64, -5.29, 32.72], [-6.26, -3.13, 32.74], [-4.16, -3.13, 31.19], [-8.91, -5.27, 30.59], [-13.22, -5.29, 52.7], [-12.14, -3.14, 53.44], [-10.61, -3.14, 51.26], [-3.0, -5.29, 51.1], [-13.6, -5.29, 49.08], [-12.23, -3.15, 49.13], [-10.59, -3.16, 47.07], [-2.98, -5.3, 47.07], [-13.62, -5.28, 45.03], [-12.26, -3.14, 45.03], [-10.59, -3.16, 42.99], [-2.98, -5.3, 43.0], [-13.62, -5.28, 40.96], [-12.26, -3.14, 40.96], [-10.59, -3.16, 38.92], [-2.98, -5.3, 38.92], [-13.62, -5.28, 36.89], [-12.26, -3.14, 36.89], [-10.58, -3.13, 34.86], [-2.97, -5.27, 34.86], [-13.63, -5.27, 32.8], [-12.28, -3.11, 32.8], [-10.23, -3.11, 31.2], [-2.74, -5.25, 30.63]], "relaxed_positions_A": [[-14.07, -12.17, 7.04], [-12.06, -8.79, 7.6], [-12.05, -1.55, 8.34], [-14.08, -5.15, 8.3], [-12.07, -11.18, 8.88], [-14.08, -8.05, 9.48], [-2.0, -1.14, 10.08], [-12.06, -4.76, 10.08], [-14.07, -10.43, 10.77], [-12.06, -7.06, 11.37], [-2.01, -3.83, 12.69], [-12.06, -0.46, 13.33], [-14.08, -6.16, 13.92], [-12.06, -9.83, 14.07], [-12.06, -2.9, 14.61], [-12.06, -12.61, 15.18], [-12.06, -5.69, 15.72], [-14.08, -9.36, 15.86], [-2.01, -2.17, 16.46], [-14.08, -11.69, 17.1], [-12.06, -8.46, 18.37], [-14.08, -5.09, 19.01], [-12.06, -10.79, 19.6], [-12.06, -1.57, 19.75], [-14.08, -7.53, 20.29], [-12.06, -4.36, 20.86], [-14.08, -10.32, 21.4], [-2.01, -1.1, 21.54], [-12.06, -6.8, 22.14], [-2.01, -3.43, 22.78], [-12.09, -0.18, 24.12], [-12.04, -9.73, 24.7], [-12.08, -2.53, 25.33], [-14.01, -6.19, 25.33], [-12.1, -12.17, 26.01], [-14.09, -9.07, 26.42], [-2.0, -2.09, 27.14], [-12.05, -5.7, 27.14], [-14.06, -11.41, 27.82], [-12.1, -7.92, 28.53], [-10.05, -12.17, 7.04], [-8.04, -8.79, 7.6], [-8.03, -1.55, 8.34], [-10.06, -5.15, 8.3], [-8.04, -11.18, 8.88], [-10.06, -8.05, 9.48], [-10.04, -1.14, 10.08], [-8.04, -4.76, 10.08], [-10.05, -10.43, 10.77], [-8.04, -7.06, 11.37], [-10.05, -3.83, 12.69], [-8.04, -0.46, 13.33], [-10.05, -6.16, 13.92], [-8.04, -9.83, 14.07], [-8.04, -2.9, 14.61], [-8.04, -12.61, 15.18], [-8.04, -5.69, 15.72], [-10.05, -9.36, 15.86], [-10.05, -2.17, 16.46], [-10.05, -11.69, 17.1], [-8.04, -8.46, 18.37], [-10.05, -5.09, 19.01], [-8.04, -10.79, 19.6], [-8.04, -1.57, 19.75], [-10.05, -7.53, 20.29], [-8.04, -4.36, 20.86], [-10.05, -10.32, 21.4], [-10.05, -1.1, 21.54], [-8.04, -6.8, 22.14], [-10.05, -3.43, 22.78], [-8.07, -0.26, 24.1], [-8.13, -9.74, 24.71], [-8.05, -2.55, 25.4], [-10.08, -6.24, 25.34], [-8.06, -12.17, 25.97], [-10.06, -8.96, 26.68], [-10.1, -2.07, 27.15], [-7.98, -5.64, 26.92], [-10.12, -11.44, 27.85], [-7.97, -7.88, 28.38], [-6.03, -12.17, 7.04], [-16.08, -8.79, 7.6], [-4.01, -1.55, 8.34], [-6.04, -5.15, 8.3], [-16.09, -11.18, 8.88], [-6.04, -8.05, 9.48], [-6.02, -1.14, 10.08], [-4.02, -4.76, 10.08], [-6.03, -10.43, 10.77], [-4.02, -7.06, 11.37], [-6.03, -3.83, 12.69], [-4.02, -0.46, 13.33], [-6.03, -6.16, 13.92], [-16.09, -9.83, 14.07], [-4.02, -2.9, 14.61], [-16.09, -12.61, 15.18], [-4.02, -5.69, 15.72], [-6.03, -9.36, 15.86], [-6.03, -2.17, 16.46], [-6.03, -11.69, 17.1], [-4.02, -8.46, 18.37], [-6.03, -5.09, 19.01], [-16.09, -10.79, 19.6], [-4.02, -1.57, 19.75], [-6.03, -7.53, 20.29], [-4.02, -4.36, 20.86], [-6.03, -10.32, 21.4], [-6.03, -1.1, 21.54], [-4.02, -6.8, 22.14], [-6.03, -3.43, 22.78], [-3.99, -0.23, 24.12], [-16.07, -9.77, 24.68], [-4.03, -2.54, 25.39], [-6.05, -6.29, 25.15], [-16.11, -12.16, 26.06], [-6.1, -8.96, 26.57], [-6.03, -2.04, 27.18], [-4.09, -5.64, 26.89], [-6.01, -11.36, 27.94], [-4.1, -7.87, 28.24], [-7.19, -9.57, 52.7], [-6.11, -7.42, 53.44], [-4.58, -7.43, 51.27], [-9.04, -9.57, 51.1], [-7.57, -9.57, 49.08], [-6.2, -7.43, 49.14], [-4.56, -7.44, 47.07], [-9.01, -9.58, 47.07], [-7.59, -9.56, 45.03], [-6.23, -7.42, 45.03], [-4.56, -7.44, 43.0], [-9.01, -9.58, 43.0], [-7.59, -9.56, 40.96], [-6.23, -7.42, 40.96], [-4.56, -7.44, 38.93], [-9.01, -9.58, 38.93], [-7.59, -9.56, 36.89], [-6.23, -7.42, 36.89], [-4.57, -7.4, 34.84], [-9.01, -9.56, 34.88], [-7.59, -9.55, 32.84], [-6.26, -7.4, 32.77], [-4.17, -7.37, 31.2], [-8.92, -9.57, 30.81], [-13.23, -9.57, 52.7], [-12.15, -7.42, 53.44], [-10.61, -7.43, 51.27], [-15.07, -9.57, 51.1], [-13.6, -9.57, 49.08], [-12.23, -7.43, 49.14], [-10.59, -7.44, 47.07], [-15.05, -9.58, 47.07], [-13.62, -9.56, 45.03], [-12.26, -7.42, 45.03], [-10.59, -7.44, 43.0], [-15.05, -9.58, 43.0], [-13.62, -9.56, 40.96], [-12.26, -7.42, 40.96], [-10.59, -7.44, 38.93], [-15.05, -9.58, 38.93], [-13.62, -9.56, 36.89], [-12.26, -7.42, 36.89], [-10.58, -7.41, 34.86], [-15.06, -9.57, 34.89], [-13.62, -9.59, 32.88], [-12.29, -7.41, 32.84], [-10.42, -7.38, 31.01], [-14.85, -9.58, 30.8], [-7.19, -0.98, 52.7], [-12.15, -11.72, 53.44], [-10.61, -11.72, 51.27], [-9.04, -0.98, 51.1], [-7.57, -0.98, 49.08], [-12.23, -11.72, 49.14], [-10.59, -11.73, 47.07], [-9.01, -0.99, 47.07], [-7.59, -0.97, 45.03], [-12.26, -11.71, 45.03], [-10.59, -11.73, 43.0], [-9.01, -0.99, 43.0], [-7.59, -0.97, 40.96], [-12.26, -11.71, 40.96], [-10.59, -11.73, 38.93], [-9.01, -0.99, 38.93], [-7.59, -0.97, 36.89], [-12.26, -11.71, 36.89], [-10.58, -11.73, 34.85], [-8.99, -0.98, 34.85], [-7.63, -0.97, 32.75], [-12.28, -11.74, 32.79], [-10.25, -11.78, 31.15], [-8.85, -0.96, 30.59], [-1.16, -0.98, 52.7], [-6.11, -11.72, 53.44], [-16.65, -11.72, 51.27], [-3.0, -0.98, 51.1], [-1.54, -0.98, 49.08], [-6.2, -11.72, 49.14], [-16.63, -11.73, 47.07], [-2.98, -0.99, 47.07], [-1.55, -0.97, 45.03], [-6.23, -11.71, 45.03], [-16.63, -11.73, 43.0], [-2.98, -0.99, 43.0], [-1.55, -0.97, 40.96], [-6.23, -11.71, 40.96], [-16.63, -11.73, 38.93], [-2.98, -0.99, 38.93], [-1.55, -0.97, 36.89], [-6.23, -11.71, 36.89], [-16.63, -11.73, 34.85], [-2.97, -0.99, 34.86], [-1.58, -0.98, 32.79], [-6.26, -11.71, 32.79], [-16.32, -11.71, 31.12], [-2.77, -1.0, 30.63], [-7.19, -5.28, 52.7], [-6.11, -3.13, 53.44], [-4.58, -3.13, 51.27], [-9.04, -5.28, 51.1], [-7.57, -5.28, 49.08], [-6.2, -3.13, 49.14], [-4.56, -3.14, 47.07], [-9.01, -5.29, 47.07], [-7.59, -5.27, 45.03], [-6.23, -3.12, 45.03], [-4.56, -3.14, 43.0], [-9.01, -5.29, 43.0], [-7.59, -5.27, 40.96], [-6.23, -3.12, 40.96], [-4.56, -3.14, 38.93], [-9.01, -5.29, 38.93], [-7.59, -5.27, 36.89], [-6.23, -3.12, 36.89], [-4.59, -3.13, 34.83], [-8.99, -5.26, 34.84], [-7.65, -5.28, 32.73], [-6.27, -3.13, 32.74], [-4.16, -3.14, 31.21], [-8.9, -5.26, 30.6], [-13.23, -5.28, 52.7], [-12.15, -3.13, 53.44], [-10.61, -3.13, 51.27], [-3.0, -5.28, 51.1], [-13.6, -5.28, 49.08], [-12.23, -3.13, 49.14], [-10.59, -3.14, 47.07], [-2.98, -5.29, 47.07], [-13.62, -5.27, 45.03], [-12.26, -3.12, 45.03], [-10.59, -3.14, 43.0], [-2.98, -5.29, 43.0], [-13.62, -5.27, 40.96], [-12.26, -3.12, 40.96], [-10.59, -3.14, 38.93], [-2.98, -5.29, 38.93], [-13.62, -5.27, 36.89], [-12.26, -3.12, 36.89], [-10.58, -3.12, 34.86], [-2.98, -5.26, 34.86], [-13.63, -5.26, 32.8], [-12.27, -3.11, 32.8], [-10.23, -3.1, 31.19], [-2.73, -5.25, 30.64]], "largest_force_eV_per_A": 0.019}, "run_times": ["structure search with the learned potential PET-MAD and D3 (264 atoms): 659 s on 16 vCPUs (AMD EPYC).", "r²SCAN+rVV10 potentials and edges of a bulk crystal in our DFT code, 2 runs (4 to 10 atoms): 6 s each on 16 vCPUs (AMD EPYC).", "HSE06 band edges of a bulk crystal in our DFT code, 2 runs (4 to 10 atoms): 7 to 19 s each on 16 vCPUs (AMD EPYC).", "r²SCAN+rVV10 relaxation of a slab in our DFT code, 2 runs (264 atoms): 822 to 1,403 s each on 60 vCPUs (Intel Xeon).", "r²SCAN+rVV10 single point of a slab in our DFT code, 2 runs (264 atoms): 308 to 345 s each on 60 vCPUs (Intel Xeon).", "r²SCAN+rVV10 relaxation of a slab in our DFT code, 3 runs (120 to 144 atoms): 433 to 686 s each on 16 vCPUs (Intel Xeon).", "r²SCAN+rVV10 single point of a slab in our DFT code, 3 runs (120 to 144 atoms): 285 to 478 s each on 16 vCPUs (Intel Xeon).", "r²SCAN+rVV10 relaxation of a slab in our DFT code, with no result as it stopped with an error, 4 runs: 408 to 573 s each on 16 vCPUs (Intel Xeon).", "r²SCAN+rVV10 single point of a slab in our DFT code, with no result as it stopped with an error, 4 runs: 301 to 401 s each on 16 vCPUs (Intel Xeon)."]}